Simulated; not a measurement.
{"subject": "Diffusion of H along the coincidence interface of Cu(111) with N-terminated WC-type TaN(0001)", "series": ["Solutes and the host's own atoms diffusing along the coincidence interface of Cu(111) with N-terminated WC-type TaN(0001), in which the moving element changes", "Diffusion of H along interfaces of Cu (fcc), in which the liner or cap changes"], "method": "Plane-wave PAW r²SCAN, at a cutoff of 510 eV, with no spin–orbit coupling, zero-point energy, tunnelling or entropy. The periodic cell has 147 sites and one defect, 8.8 Å from its images. Its size is fixed, as are the atoms at its second interface, 14.0 Å away through the Cu and 9.9 Å on the other side. The perfect crystal's cell has 108 sites, and meshes that are about as dense. A learned potential proposed the defect's forms and the hops between them, some of several atoms at once, from 4.5 Å into the Cu, where heights are negative, to 1.0 Å beyond the interface. The guest wasn't tried on the sites of the TaN or inside that, where it may lie lower. An optimiser of ours then relaxed on r²SCAN's forces the forms that might be lowest, and the forms and saddles of the lowest routes, aiming at 0.03 eV/Å, on 6 k-points and with a Gaussian smearing of 0.25 eV. Those runs had no spin. Hops in which atoms pass from site to site in a ring round the cell were left out. Each relaxed hop was traced from end to end, in steps that move no atom by more than about 0.7 Å, so a short one may have no points but its ends and its top. No frequencies were calculated. Each energy is a single point on 35 k-points, with a search for lower electronic states, extrapolated from a smearing of 0.15 eV. There the program solves a few k-points and interpolates to the rest, and the search's trials take a coarser mesh. The other methods are such single points on r²SCAN's deciding structures, on 35 k-points, scaled to their own volume of Cu: PBEsol (480 eV, lengths × 0.9964) and RPBE (480 eV, lengths × 1.0269). Lengths, charges and moments are r²SCAN's. A route is a chain of hops that carries H on without end, at least partly along the named direction, and its migration barrier is its highest point over that defect's lowest form. Each activation energy counts from the lowest state in its own cell, so where the interface binds the mover it can have a higher one than the crystal and still carry more. An activation energy adds the cost of forming that defect from the lowest state of H in the same cell, with the host's atoms taken from or given to the perfect crystal. H was made to travel only as an interstitial.", "known_errors": "In random cases without a gap, a second search, twice as hard and on another potential, changed the easiest direction's value by 0.03 eV on average (2% of the mean value), and by over 0.1 eV in 4 of 32, and the other direction's by 0.02 eV on average (1% of the mean value), and by over 0.1 eV in 3 of 32. In tests, mostly of metals' grain boundaries, a new search in a cell of about twice the area changed the easiest direction's value by 0.15 eV on average (8% of the mean value), and by over 0.1 eV in 7 of 12, and the other direction's by 0.13 eV on average (6% of the mean value), and by over 0.1 eV in 3 of 11. One ordered boundary or interface at 0 K isn't a real one, which is more disordered and has many routes.", "lab_check": "This sort missed its lab check, of activation energies along wires' interfaces. Differences between liners or caps were off by 0.39 eV, or 128% of their measured size. Real liners and caps are often amorphous, and ours are crystals.", "clean_interface": {"method": "r²SCAN", "surface_cells_of_wire_and_partner": [4, 3], "angle_between_their_shortest_lattice_vectors_deg": 30.0, "wire_strain_percent": 0, "partner_principal_strains_percent": [-0.6, -0.6], "wire_thickness_A": 14.0, "partner_thickness_A": 9.9, "wire_atoms_in_a_full_layer": 12, "wire_atoms_added_at_the_interface": 0, "wires_outer_layers": [{"atoms": 12, "spacing_from_the_partners_first_layer_A": 1.65}], "pairs_across_the_interface": {"Cu-N": {"shortest_A": 1.88, "within_2.44_A": {"pairs_per_nm2": 31.6, "mean_A": 2.1}}, "Cu-Ta": {"shortest_A": 2.92, "within_3.62_A": {"pairs_per_nm2": 40.6, "mean_A": 3.34}}}, "work_of_parting_one_layer_within_the_wire_J_m2": 3.32, "found_by": "learned potentials' searches over translations and the number of the wire's atoms, with the lowest forms relaxed in r²SCAN. The orientation and termination were chosen, and the interface was kept sharp."}, "in_the_perfect_crystal": [{"defect": "H on a site", "searched": {"PET-MAD": {"starts": 5, "forms": 1}, "r²SCAN": {"forms": 1}}, "forms": [{"form": "A", "H": {"neighbours_A": {"Cu": [1.69, 1.69, 1.69]}, "next_atom_beyond_those_A": 2.79, "Voronoi_volume_A3": 10.0, "from_the_nearest_Cu_site_A": 1.2, "Bader_charge_e": -0.24}, "over_the_lowest_form_eV": {"r²SCAN": 0.0}}], "lowest_form_over_the_lowest_state_of_H_here_eV": {"r²SCAN": 0.96, "PBEsol": 1.08, "RPBE": 0.84}}, {"defect": "H as an interstitial", "searched": {"PET-MAD": {"starts": 23, "forms": 2, "paths": 8}, "r²SCAN": {"forms": 2, "paths": 1}}, "forms": [{"form": "A", "H": {"neighbours_A": {"Cu": [1.83, 1.83, 1.83, 1.83, 1.83, 1.83]}, "next_atom_beyond_those_A": 3.11, "Voronoi_volume_A3": 6.1, "Bader_charge_e": -0.28}, "over_the_lowest_form_eV": {"r²SCAN": 0.0}}, {"form": "B", "H": {"neighbours_A": {"Cu": [1.64, 1.64, 1.64, 1.64]}, "next_atom_beyond_those_A": 2.98, "Voronoi_volume_A3": 7.0, "Bader_charge_e": -0.3}, "over_the_lowest_form_eV": {"r²SCAN": 0.21}}], "lowest_form_over_the_lowest_state_of_H_here_eV": {"r²SCAN": 0.0, "PBEsol": 0.0, "RPBE": 0.0}, "main_hops": [{"hop": 1, "between_forms": ["A", "B"], "atoms_that_move_A": [["H", 1.54]], "H_at_the_top": {"neighbours_A": {"Cu": [1.59, 1.59, 1.59]}, "next_atom_beyond_those_A": 2.13, "Voronoi_volume_A3": 6.9, "Bader_charge_e": -0.27}, "top_over_its_two_ends_eV": {"r²SCAN": [0.36, 0.15]}, "top_over_the_lowest_form_eV": {"r²SCAN": 0.36}}], "lowest_route_in_any_direction": {"hops_in_a_repeat": 2, "repeat_A": 2.53, "highest_hop": 1, "migration_barrier_eV": {"r²SCAN": 0.36, "PBEsol": 0.4, "RPBE": 0.31}}}], "at_the_interface": [{"defect": "H on a site", "searched": {"PET-MAD": {"starts": 20, "forms": 5}, "r²SCAN": {"forms": 3}}, "forms": [{"form": "A", "H": {"height_A": -0.17, "neighbours_A": {"N": [1.02]}, "next_atom_beyond_those_A": 2.53, "Voronoi_volume_A3": 9.9, "from_the_nearest_Cu_site_A": 0.81, "Bader_charge_e": 0.36}, "over_the_lowest_form_eV": {"r²SCAN": 0.0}}], "lowest_form_over_the_lowest_state_of_H_here_eV": {"r²SCAN": 0.0, "PBEsol": 0.0, "RPBE": 0.0}}, {"defect": "H as an interstitial", "searched": {"PET-MAD": {"starts": 85, "forms": 18, "paths": 148}, "r²SCAN": {"forms": 5, "paths": 3, "further_tops_looked_at": 7}}, "forms": [{"form": "A", "H": {"height_A": -3.89, "neighbours_A": {"Cu": [1.8, 1.81, 1.82, 1.83, 1.84, 1.86]}, "next_atom_beyond_those_A": 3.08, "Voronoi_volume_A3": 6.1, "Bader_charge_e": -0.28}, "over_the_lowest_form_eV": {"r²SCAN": 0.0}}, {"form": "B", "H": {"height_A": -1.87, "neighbours_A": {"Cu": [1.76, 1.79, 1.82, 1.83, 1.83, 1.91]}, "next_atom_beyond_those_A": 3.04, "Voronoi_volume_A3": 6.1, "Bader_charge_e": -0.27}, "over_the_lowest_form_eV": {"r²SCAN": 0.06}}, {"form": "C", "H": {"height_A": -3.95, "neighbours_A": {"Cu": [1.81, 1.81, 1.81, 1.85, 1.85, 1.85]}, "next_atom_beyond_those_A": 2.99, "Voronoi_volume_A3": 6.1, "Bader_charge_e": -0.27}, "over_the_lowest_form_eV": {"r²SCAN": 0.08}}, {"form": "D", "H": {"height_A": -1.88, "neighbours_A": {"Cu": [1.81, 1.81, 1.81, 1.86, 1.87, 1.87]}, "next_atom_beyond_those_A": 2.68, "Voronoi_volume_A3": 6.2, "Bader_charge_e": -0.26}, "over_the_lowest_form_eV": {"r²SCAN": 0.18}}, {"form": "E", "H": {"height_A": -2.3, "neighbours_A": {"Cu": [1.62, 1.64, 1.65, 1.66]}, "next_atom_beyond_those_A": 2.85, "Voronoi_volume_A3": 7.0, "Bader_charge_e": -0.29}, "over_the_lowest_form_eV": {"r²SCAN": 0.21}}], "lowest_form_over_the_lowest_state_of_H_here_eV": {"r²SCAN": 0.56, "PBEsol": 0.42, "RPBE": 0.55}, "main_hops": [{"hop": 1, "between_forms": ["B", "E"], "atoms_that_move_A": [["H", 1.5]], "H_at_the_top": {"height_A": -2.13, "neighbours_A": {"Cu": [1.58, 1.6, 1.61]}, "next_atom_beyond_those_A": 2.15, "Voronoi_volume_A3": 6.8, "Bader_charge_e": -0.27}, "top_over_its_two_ends_eV": {"r²SCAN": [0.29, 0.15]}, "top_over_the_lowest_form_eV": {"r²SCAN": 0.35}}, {"hop": 2, "between_forms": ["D", "E"], "atoms_that_move_A": [["H", 1.5]], "H_at_the_top": {"height_A": -2.07, "neighbours_A": {"Cu": [1.58, 1.62, 1.62]}, "next_atom_beyond_those_A": 2.2, "Voronoi_volume_A3": 6.9, "Bader_charge_e": -0.26}, "top_over_its_two_ends_eV": {"r²SCAN": [0.18, 0.15]}, "top_over_the_lowest_form_eV": {"r²SCAN": 0.36}}, {"hop": 3, "between_forms": ["B", "E"], "atoms_that_move_A": [["H", 1.55]], "H_at_the_top": {"height_A": -2.08, "neighbours_A": {"Cu": [1.58, 1.61, 1.62]}, "next_atom_beyond_those_A": 2.16, "Voronoi_volume_A3": 6.8, "Bader_charge_e": -0.26}, "top_over_its_two_ends_eV": {"r²SCAN": [0.3, 0.16]}, "top_over_the_lowest_form_eV": {"r²SCAN": 0.36}}], "lowest_route_along_[-101]": {"hops_in_a_repeat": 4, "repeat_A": {"[-101]": 5.06, "[1-21]": 0.0}, "highest_hop": 3, "migration_barrier_eV": {"r²SCAN": 0.36, "PBEsol": 0.39, "RPBE": 0.31}}, "lowest_route_along_[1-21]": {"hops_in_a_repeat": 4, "repeat_A": {"[-101]": 2.53, "[1-21]": 4.38}, "highest_hop": 3, "migration_barrier_eV": {"r²SCAN": 0.36, "PBEsol": 0.39, "RPBE": 0.31}}}], "result": {"in the perfect crystal": {"carried_in_r²SCAN_by": "H as an interstitial", "activation_energy_eV": {"r²SCAN": 0.36, "PBEsol": 0.4, "RPBE": 0.31}}, "along [-101]": {"carried_in_r²SCAN_by": "H as an interstitial", "activation_energy_eV": {"r²SCAN": 0.92, "PBEsol": 0.81, "RPBE": 0.86}}, "along [1-21]": {"carried_in_r²SCAN_by": "H as an interstitial", "activation_energy_eV": {"r²SCAN": 0.92, "PBEsol": 0.81, "RPBE": 0.86}}, "segregation_energy_eV_negative_if_bound": {"r²SCAN": -0.56, "PBEsol": -0.42, "RPBE": -0.57}, "easiest_top_over_the_lowest_state_in_the_perfect_crystal_eV": {"r²SCAN": 0.36, "PBEsol": 0.39, "RPBE": 0.29}, "easiest_direction_less_the_perfect_crystal_eV": {"r²SCAN": 0.56, "PBEsol": 0.41, "RPBE": 0.55}, "agreement": "The methods agree on the sign. In r²SCAN, PBEsol and RPBE the activation energy is higher along the interface. They span 0.15 eV, or 27% of the largest.", "with_the_segregation_energy_counted": {"about": "That difference plus the segregation energy is the change in the activation energy of the flux of H, while it's dilute and in equilibrium with the perfect crystal. A strongly bound one soon fills its sites, and then gains less.", "easiest_direction_less_the_perfect_crystal_eV": {"r²SCAN": 0.0, "PBEsol": -0.02, "RPBE": -0.02}, "agreement": "In r²SCAN, PBEsol and RPBE the difference is within 0.05 eV of zero."}, "log10_rates": {"about": "The common logarithm of (kT/h) exp(−E/kT), per second, with that activation energy as E. The prefactor is assumed, and entropies and correlation are left out, so it may be off by a few powers of ten.", "at_100_C": {"easiest direction": {"r²SCAN": 0.5, "PBEsol": 2.0, "RPBE": 1.3, "spread": 1.5}, "perfect crystal": {"r²SCAN": 8.0, "PBEsol": 7.5, "RPBE": 8.7, "spread": 1.2}}, "at_400_C": {"easiest direction": {"r²SCAN": 6.3, "PBEsol": 7.1, "RPBE": 6.7, "spread": 0.8}, "perfect crystal": {"r²SCAN": 10.5, "PBEsol": 10.2, "RPBE": 10.8, "spread": 0.6}}}}, "structures": {"of": "H as an interstitial, at the interface, relaxed in r²SCAN", "cell_A": [[7.5849, 4.3791, 0.0], [-7.5849, 4.3791, 0.0], [0.0, 0.0, 23.9352]], "interface_at_z_A": 11.97, "symbols": "Cu Cu Cu Cu Ta Ta Ta N N N Cu Cu Cu Cu Ta Ta Ta N N N Cu Cu Cu Cu Ta Ta Ta N N N Cu Cu Cu Cu Cu Cu Cu Cu Cu Cu Cu Cu Cu Cu Cu Cu Cu Cu Cu Cu Cu Cu Cu Cu N N N Ta Ta Ta N N N Ta Ta Ta N N N Cu Cu Cu Cu Cu Cu Cu Cu Cu Cu Cu Cu Cu Cu Cu Cu Cu Cu Cu Cu Cu Cu Cu Cu N N N Ta Ta Ta N N N Ta Ta Ta N N N Cu Cu Cu Cu Cu Cu Cu Cu Cu Cu Cu Cu Cu Cu Cu Cu Cu Cu Cu Cu Cu Cu Cu Cu N N N Ta Ta Ta N N N Ta Ta Ta N N N H", "lowest_form_A": [[1.68, 2.92, 22.86], [2.97, 0.68, 22.65], [0.45, 0.78, 22.65], [-0.9, 2.92, 22.65], [-1.68, 2.92, 19.83], [3.37, 0.01, 19.83], [0.84, 1.46, 19.83], [1.68, 2.92, 20.98], [1.68, 0.0, 21.09], [-0.84, 1.46, 21.1], [-0.84, 7.3, 22.86], [0.45, 5.06, 22.65], [-2.08, 5.16, 22.65], [-3.43, 7.3, 22.65], [-4.21, 7.3, 19.83], [0.84, 4.39, 19.83], [-1.69, 5.84, 19.83], [-0.84, 7.3, 20.98], [-0.84, 4.38, 21.09], [-3.37, 5.84, 21.1], [4.21, 7.3, 22.86], [5.5, 5.06, 22.65], [2.98, 5.16, 22.65], [1.63, 7.3, 22.65], [0.85, 7.3, 19.83], [5.9, 4.39, 19.83], [3.37, 5.84, 19.83], [4.21, 7.3, 20.98], [4.21, 4.38, 21.09], [1.68, 5.84, 21.1], [2.96, 2.17, 0.84], [4.23, 0.02, 0.84], [1.68, 0.0, 0.77], [0.4, 2.2, 0.84], [-0.85, 1.46, 2.9], [-2.1, 3.65, 2.88], [0.42, 3.66, 2.88], [1.68, 1.46, 2.88], [0.42, 0.73, 4.93], [-0.85, 2.92, 4.95], [1.69, 2.92, 4.94], [2.95, 0.74, 4.95], [1.71, -0.01, 6.98], [0.42, 2.22, 7.0], [2.97, 2.2, 7.01], [4.21, 0.02, 7.02], [0.4, 3.67, 9.07], [1.74, 1.46, 9.09], [-0.86, 1.48, 9.16], [-2.1, 3.68, 9.07], [1.68, 2.93, 11.0], [2.98, 0.68, 11.2], [0.45, 0.78, 11.22], [-0.89, 2.92, 11.2], [1.68, 2.92, 12.87], [1.69, 0.0, 12.75], [-0.84, 1.46, 12.76], [-1.68, 2.92, 14.02], [3.37, 0.01, 14.02], [0.84, 1.46, 14.02], [1.68, 2.92, 15.51], [1.68, 0.0, 15.5], [-0.84, 1.46, 15.51], [3.37, 2.92, 16.92], [3.37, 0.0, 16.92], [0.84, 1.46, 16.92], [1.68, 2.92, 18.34], [1.68, 0.0, 18.34], [-0.84, 1.46, 18.34], [0.42, 6.55, 0.84], [1.7, 4.4, 0.84], [-0.84, 4.38, 0.77], [-2.13, 6.58, 0.84], [-3.37, 5.84, 2.9], [-4.63, 8.03, 2.88], [-2.11, 8.04, 2.88], [-0.85, 5.84, 2.88], [-2.11, 5.11, 4.95], [-3.36, 7.31, 4.95], [-0.84, 7.3, 4.95], [0.42, 5.11, 4.95], [-0.85, 4.38, 7.0], [-2.1, 6.57, 7.02], [0.43, 6.56, 7.01], [1.69, 4.39, 7.02], [-2.14, 8.02, 9.07], [-0.83, 5.83, 9.07], [-3.36, 5.84, 9.13], [-4.63, 8.05, 9.07], [-0.85, 7.3, 11.0], [0.45, 5.07, 11.2], [-2.08, 5.16, 11.2], [-3.43, 7.3, 11.2], [-0.84, 7.3, 12.87], [-0.84, 4.38, 12.75], [-3.37, 5.84, 12.76], [-4.21, 7.3, 14.01], [0.84, 4.39, 14.02], [-1.69, 5.84, 14.02], [-0.84, 7.3, 15.51], [-0.84, 4.38, 15.5], [-3.37, 5.84, 15.5], [0.84, 7.3, 16.92], [0.84, 4.38, 16.92], [-1.69, 5.84, 16.92], [-0.84, 7.3, 18.34], [-0.84, 4.38, 18.34], [-3.37, 5.84, 18.34], [5.48, 6.55, 0.84], [6.76, 4.4, 0.84], [4.21, 4.38, 0.77], [2.93, 6.58, 0.84], [1.68, 5.84, 2.9], [0.43, 8.03, 2.87], [2.94, 8.04, 2.88], [4.21, 5.84, 2.88], [2.95, 5.11, 4.95], [1.68, 7.3, 4.95], [4.21, 7.3, 4.95], [5.48, 5.12, 4.95], [4.21, 4.39, 7.0], [2.94, 6.57, 7.02], [5.47, 6.58, 7.01], [6.71, 4.37, 7.0], [2.95, 8.02, 9.07], [4.23, 5.82, 9.07], [1.69, 5.84, 9.13], [0.43, 8.02, 9.09], [4.22, 7.3, 10.99], [5.5, 5.06, 11.2], [2.98, 5.16, 11.2], [1.63, 7.3, 11.2], [4.21, 7.3, 12.87], [4.21, 4.38, 12.75], [1.68, 5.84, 12.76], [0.85, 7.3, 14.02], [5.9, 4.39, 14.02], [3.37, 5.84, 14.01], [4.21, 7.3, 15.51], [4.21, 4.38, 15.5], [1.68, 5.84, 15.5], [5.9, 7.3, 16.92], [5.9, 4.38, 16.92], [3.37, 5.84, 16.92], [4.21, 7.3, 18.34], [4.21, 4.38, 18.34], [1.68, 5.84, 18.34], [0.41, 0.75, 8.07]], "top_of_the_easiest_route_A": [[1.68, 2.92, 22.86], [2.97, 0.68, 22.65], [0.45, 0.78, 22.65], [-0.9, 2.92, 22.65], [-1.68, 2.92, 19.83], [3.37, 0.01, 19.83], [0.84, 1.46, 19.83], [1.68, 2.92, 20.98], [1.68, 0.0, 21.09], [-0.84, 1.46, 21.1], [-0.84, 7.3, 22.86], [0.45, 5.06, 22.65], [-2.08, 5.16, 22.65], [-3.43, 7.3, 22.65], [-4.21, 7.3, 19.83], [0.84, 4.39, 19.83], [-1.69, 5.84, 19.83], [-0.84, 7.3, 20.98], [-0.84, 4.38, 21.09], [-3.37, 5.84, 21.1], [4.21, 7.3, 22.86], [5.5, 5.06, 22.65], [2.98, 5.16, 22.65], [1.63, 7.3, 22.65], [0.85, 7.3, 19.83], [5.9, 4.39, 19.83], [3.37, 5.84, 19.83], [4.21, 7.3, 20.98], [4.21, 4.38, 21.09], [1.68, 5.84, 21.1], [2.95, 2.17, 0.84], [4.22, 0.02, 0.84], [1.68, 0.01, 0.77], [0.4, 2.2, 0.84], [-0.85, 1.47, 2.9], [-2.1, 3.66, 2.88], [0.42, 3.66, 2.88], [1.68, 1.46, 2.88], [0.41, 0.74, 4.94], [-0.84, 2.94, 4.94], [1.69, 2.93, 4.94], [2.94, 0.74, 4.95], [1.67, 0.02, 6.99], [0.42, 2.21, 7.0], [2.96, 2.2, 7.01], [4.21, 0.02, 7.01], [0.4, 3.67, 9.06], [1.71, 1.46, 9.06], [-0.76, 1.49, 9.09], [-2.1, 3.7, 9.05], [1.69, 2.91, 10.99], [2.99, 0.67, 11.19], [0.48, 0.76, 11.19], [-0.86, 2.92, 11.2], [1.69, 2.92, 12.87], [1.69, 0.0, 12.75], [-0.84, 1.46, 12.77], [-1.68, 2.92, 14.02], [3.37, 0.0, 14.02], [0.84, 1.46, 14.02], [1.69, 2.92, 15.51], [1.69, 0.0, 15.5], [-0.84, 1.46, 15.51], [3.37, 2.92, 16.92], [3.37, 0.0, 16.92], [0.84, 1.46, 16.92], [1.68, 2.92, 18.34], [1.68, 0.0, 18.34], [-0.84, 1.46, 18.34], [0.42, 6.55, 0.84], [1.7, 4.4, 0.84], [-0.85, 4.38, 0.77], [-2.13, 6.58, 0.84], [-3.38, 5.85, 2.9], [-4.63, 8.04, 2.88], [-2.12, 8.04, 2.88], [-0.85, 5.84, 2.88], [-2.11, 5.12, 4.95], [-3.37, 7.31, 4.94], [-0.85, 7.31, 4.94], [0.42, 5.12, 4.94], [-0.84, 4.39, 6.99], [-2.12, 6.58, 7.02], [0.42, 6.58, 7.01], [1.68, 4.4, 7.01], [-2.13, 8.04, 9.07], [-0.83, 5.84, 9.06], [-3.37, 5.86, 9.13], [-4.64, 8.05, 9.06], [-0.83, 7.28, 10.99], [0.45, 5.06, 11.2], [-2.08, 5.13, 11.19], [-3.43, 7.27, 11.19], [-0.84, 7.3, 12.87], [-0.84, 4.38, 12.75], [-3.37, 5.84, 12.76], [-4.21, 7.3, 14.02], [0.84, 4.38, 14.01], [-1.69, 5.84, 14.01], [-0.84, 7.3, 15.51], [-0.84, 4.38, 15.5], [-3.37, 5.84, 15.51], [0.84, 7.3, 16.92], [0.84, 4.38, 16.92], [-1.69, 5.84, 16.92], [-0.84, 7.3, 18.34], [-0.84, 4.38, 18.34], [-3.37, 5.84, 18.34], [5.48, 6.55, 0.84], [6.75, 4.4, 0.84], [4.21, 4.38, 0.77], [2.92, 6.58, 0.84], [1.68, 5.85, 2.9], [0.42, 8.04, 2.88], [2.94, 8.04, 2.88], [4.21, 5.84, 2.87], [2.94, 5.12, 4.93], [1.67, 7.32, 4.94], [4.21, 7.31, 4.93], [5.47, 5.12, 4.94], [4.21, 4.39, 6.98], [2.92, 6.59, 6.98], [5.48, 6.59, 6.99], [6.73, 4.4, 7.0], [2.92, 8.05, 9.06], [4.13, 5.87, 8.98], [1.66, 5.85, 9.12], [0.43, 8.05, 9.06], [4.21, 7.29, 10.98], [5.52, 5.0, 11.32], [2.96, 5.14, 11.19], [1.64, 7.29, 11.19], [4.22, 7.3, 12.86], [4.21, 4.38, 12.76], [1.69, 5.84, 12.76], [0.85, 7.3, 14.01], [5.9, 4.38, 14.03], [3.37, 5.84, 14.02], [4.21, 7.3, 15.51], [4.21, 4.38, 15.51], [1.68, 5.84, 15.5], [5.9, 7.3, 16.92], [5.9, 4.38, 16.93], [3.37, 5.84, 16.92], [4.21, 7.3, 18.34], [4.21, 4.38, 18.34], [1.68, 5.84, 18.34], [-2.15, 1.28, 9.89]]}, "run_times": ["search for forms and paths on the learned potential PET-MAD, 13 runs (108 to 148 atoms): 2 to 316 s each on 8 vCPUs (AMD EPYC, Intel Xeon).", "search for forms and paths on the learned potential PET-MAD, 2 runs (147 to 148 atoms): 2 to 2,403 s each on 16 vCPUs (AMD EPYC).", "force constants on the learned potential PET-MAD, from which DFT's optimiser starts, 5 runs (147 to 148 atoms): 42 to 113 s each on 8 vCPUs (AMD EPYC, Intel Xeon).", "r²SCAN relaxations of forms, paths and saddles in the DFT code, 8 runs (147 to 148 atoms): 16 to 71 s each on one H100.", "r²SCAN single point, with a search for lower electronic states, in the DFT code, 10 runs (108 to 148 atoms): 42 to 96 s each on one H100.", "PBEsol stresses of the perfect crystal, for its lattice, in the DFT code (1 atoms): 4 s on 16 vCPUs (AMD EPYC).", "PBEsol single point, with a search for lower electronic states, in the DFT code, 6 runs (108 to 148 atoms): 22 to 39 s each on one H100.", "RPBE stresses of the perfect crystal, for its lattice, in the DFT code (1 atoms): 5 s on 16 vCPUs (AMD EPYC).", "RPBE single point, with a search for lower electronic states, in the DFT code, 6 runs (108 to 148 atoms): 26 to 59 s each on one H100.", "r²SCAN single point, with a search for lower electronic states, in the DFT code, 5 runs (108 to 147 atoms): 494 to 881 s each on 16 vCPUs (AMD EPYC).", "PBEsol single point, with a search for lower electronic states, in the DFT code, 3 runs (109 to 147 atoms): 425 to 477 s each on 16 vCPUs (AMD EPYC, AMD EPYC 9755).", "RPBE single point, with a search for lower electronic states, in the DFT code, 3 runs (109 to 147 atoms): 459 to 917 s each on 16 vCPUs (AMD EPYC, Intel Xeon 6975P-C, Intel Xeon Platinum 8375C).", "r²SCAN relaxations of forms, paths and saddles in the DFT code, 4 runs (108 to 109 atoms): 180 to 434 s each on 8 vCPUs (AMD EPYC, AMD EPYC 9755)."]}